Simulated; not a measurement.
{"series": "Thermal ALD on CoSi₂(111) from CoCp(CO)2", "what_changes": "the co-reactant", "about": "These values are gathered from the members' own records, and the series may have further members that aren't given here. A pair of members is compared in the methods that have both. The methods disagree on it if two put it in opposite orders, each by more than any stated margin, and it's otherwise too close to tell if one is within that margin. Signs are counted likewise. A percentage is null where the mean size is within the margin. Agreement between methods doesn't show that they're right.", "quantities": [{"quantity": "the lowest temperature at which the film grows, limited or not, in K", "methods_and_checks": ["Our own mean-field simulations of thermal ALD on one face of the film, every 25 °C from 50 to 650 °C, with rate constants from plane-wave DFT: rev-vdW-DF2's structures and vibrations, and each functional's single points. Doses are 10 Pa of the precursor for 2 s and 100 Pa of each co-reactant for 10 s. optB88-vdW is close kin to rev-vdW-DF2, and RPBE has no dispersion, which can give a molecule a false barrier to landing. The model has only the film's own surface and buries free carbon only where a quantity says so, so it can miss the decomposition that ends a real window. It assumes that by-products never return, so that an uphill cycle can run, that a dose of Si or B limits itself, and that just one layer of a compound film can react in a cycle, and mixes freely. It also assumes that H and a co-reactant's own species don't crowd the precursor's, though in DFT's layers they do. Many windows rest on that, so a note gives rev-vdW-DF2's value with shared crowding where it differs. Each cycle has its own list of steps, whose choice can change a carbon-bearing precursor's growth hundreds of times, and decide whether there is any. A full layer can jam, since a step's products need their whole size in it, which can give a false lack of growth. Growth can be very sensitive to those sizes: making one residue 7% smaller cut one cycle's a hundredfold, and giving fragments that differ only in H their own sizes, in place of one, moved some onsets by over 200 K, in several functionals alike. Growth counts as the film's where it's near its composition, the precursor doesn't go on depositing with its residues, and no one foreign solid stays favoured, with over one atom a nm² of its foreign elements on the face, through all the doses (in unlimited growth, the precursor's) of the last cycle, or of most of the last ones where they swing. One usually is after some dose, so a real film may be impure. Growth doesn't count as self-limited where a longer dose of the precursor, or of a co-reactant with Al or Zn, was found to raise the deposit steeply, to several layers. All four functionals put every checked deposition from a halide, a carbonyl or RuO4 too far uphill, by about half of its enthalpy's mean size, so a lack of growth, or etching, may be false even where they agree. This model missed our pass mark against published processes (70% of each outcome right, and temperatures within 50 K, better than guessing their median and 75% in order). So did an earlier version, whose cases guided its changes. It ran at its own doses, on flat faces, and is fitted to no case, but wasn't built blind to any. Growth counted, self-limited or not, at any temperature that the paper tried, unless one foreign solid stayed favoured. The figures are rev-vdW-DF2's. Its new cases are too few for a pass. Of 6 processes that grew the metal, it grew it in 3, but all of those are just old cases with one more dose. In 6 that grew an oxide or a nitride, it grew no metal, but nothing else either. For 7 precursors, its temperatures of decomposition were a mean 219 K from the published ones (42% of the absolute temperature; +162 K with its sign), or 120 K (23%; +40 K) if their carbon can become graphite, against 85 K for guessing their median. Many of the published ones are only upper bounds, and one is disputed. On the old cases, which are no test of the changes, it grew the metal in 19 of the 24 that did (RPBE in 4, and rev-vdW-DF2 in 2 if every adsorbate crowds every other), and wrongly in 3 of the 11 that didn't. It was off by 78 K (16%; +58 K) in 18 lowest reported temperatures of growth, against 47 K for guessing, and by 267 K (50%; +255 K) in 8 of decomposition, or 126 K (24%; +37 K) with graphite, against 86 K. Temperatures outside 50 to 650 °C count as those ends, and without graphite 9 of the 15 precursors didn't decompose below 650 °C. Most of the processes that grew the metal burn the ligands of Ru, Rh or Ir, and none confirms the model's growth from a chloride, or of a silicide or an aluminide. The model also missed our pass mark on published processes for Co, Cu, Ni, Pt, W and four nitrides, with no silicide or aluminide among them. They were listed beforehand, but the model was then changed after runs on closely related cycles, and a few weren't calculated. In rev-vdW-DF2 it grew the metal in 13 of 15 that did (7 if every adsorbate crowds every other, and 4 in RPBE), though two of those were only a Cu precursor's own decomposition. The count stayed at 13 until more of nitrogen's steps were added, which made it 14, but that came after these results had been seen, so the gain is no test. It grew the metal in just 2 of 12 more that had been set aside as poorer tests. It grew a conducting nitride in 2 of 10 that did, and only from 450 °C. Of 28 that gave an oxide, another nitride or nothing, it wrongly grew the conductor in 11 (4 with that crowding), and nothing in 14. With O₂ or O₃ as the only co-reactant, all 12 processes of Co, Cu, Ni and W really gave oxides, but it gave the metal in 7. It was off by a mean 122 K (23% of the absolute temperature; +89 K with its sign) in 11 lowest reported temperatures of growth, most of all on the nitrides, against 79 K for guessing their median. In 11 temperatures of decomposition, many only bounds and none on Cu or Ni, it was off by 264 K (51%; +264 K), or 135 K (26%; +84 K) with graphite, against 66 K. Those figures count as 650 °C the 2 that didn't grow below that, and the 7 that didn't decompose (1 with graphite)."], "members": [{"member": "Si2Cl6 and then H2", "note": "None up to 923 K in rev-vdW-DF2, r²SCAN+rVV10, optB88-vdW and RPBE. Any metal from the precursor by itself grows at this compound face's rates, though it would soon cover the face, so such growth may be false. The precursor's carbon has no sink in the model's main runs, so any that stays shuts the face, and limits the growth by assumption. A lack of deposition by the precursor alone, or a window's upper end, is therefore no sign that it's stable. In the other limit, if its carbon can also become graphite with no barrier, which may be too easy, the precursor alone first goes on depositing at 375 °C in rev-vdW-DF2. Only bare C atoms and chains become graphite, so any other fragments can jam the face, and delay that by over 100 K."}, {"member": "Si2H6", "note": "None up to 923 K in rev-vdW-DF2, r²SCAN+rVV10, optB88-vdW and RPBE. The cycles already deposit from 723 K in rev-vdW-DF2 (solid C), 723 K in r²SCAN+rVV10 (solid C) and 723 K in optB88-vdW (solid C), and only the favouring of that solid keeps this from counting. How much of it would form wasn't calculated. Any metal from the precursor by itself grows at this compound face's rates, though it would soon cover the face, so such growth may be false. The precursor's carbon has no sink in the model's main runs, so any that stays shuts the face, and limits the growth by assumption. A lack of deposition by the precursor alone, or a window's upper end, is therefore no sign that it's stable. In the other limit, if its carbon can also become graphite with no barrier, which may be too easy, the precursor alone first goes on depositing at 375 °C in rev-vdW-DF2. Only bare C atoms and chains become graphite, so any other fragments can jam the face, and delay that by over 100 K."}, {"member": "Si3H8", "note": "None up to 923 K in rev-vdW-DF2, r²SCAN+rVV10, optB88-vdW and RPBE. The cycles already deposit from 723 K in rev-vdW-DF2 (solid C), 723 K in r²SCAN+rVV10 (solid C) and 723 K in optB88-vdW (solid C), and only the favouring of that solid keeps this from counting. How much of it would form wasn't calculated. Any metal from the precursor by itself grows at this compound face's rates, though it would soon cover the face, so such growth may be false. The precursor's carbon has no sink in the model's main runs, so any that stays shuts the face, and limits the growth by assumption. A lack of deposition by the precursor alone, or a window's upper end, is therefore no sign that it's stable. In the other limit, if its carbon can also become graphite with no barrier, which may be too easy, the precursor alone first goes on depositing at 375 °C in rev-vdW-DF2. Only bare C atoms and chains become graphite, so any other fragments can jam the face, and delay that by over 100 K."}, {"member": "SiCl4 and then H2", "note": "None up to 923 K in rev-vdW-DF2, r²SCAN+rVV10, optB88-vdW and RPBE. Any metal from the precursor by itself grows at this compound face's rates, though it would soon cover the face, so such growth may be false. The precursor's carbon has no sink in the model's main runs, so any that stays shuts the face, and limits the growth by assumption. A lack of deposition by the precursor alone, or a window's upper end, is therefore no sign that it's stable. In the other limit, if its carbon can also become graphite with no barrier, which may be too easy, the precursor alone first goes on depositing at 375 °C in rev-vdW-DF2. Only bare C atoms and chains become graphite, so any other fragments can jam the face, and delay that by over 100 K."}, {"member": "SiH2Cl2", "note": "None up to 923 K in r²SCAN+rVV10 and RPBE. With shared crowding, none. The cycles already deposit from 673 K in rev-vdW-DF2 (solid C) and 673 K in optB88-vdW (solid C), and only the favouring of that solid keeps this from counting. How much of it would form wasn't calculated. Any metal from the precursor by itself grows at this compound face's rates, though it would soon cover the face, so such growth may be false. The precursor's carbon has no sink in the model's main runs, so any that stays shuts the face, and limits the growth by assumption. A lack of deposition by the precursor alone, or a window's upper end, is therefore no sign that it's stable. In the other limit, if its carbon can also become graphite with no barrier, which may be too easy, the precursor alone first goes on depositing at 375 °C in rev-vdW-DF2. Only bare C atoms and chains become graphite, so any other fragments can jam the face, and delay that by over 100 K. ", "rev-vdW-DF2": 798.0, "optB88-vdW": 748.0}, {"member": "SiH2I2", "note": "None up to 923 K in rev-vdW-DF2, r²SCAN+rVV10, optB88-vdW and RPBE. The cycles already deposit from 698 K in rev-vdW-DF2 (solid C), 723 K in r²SCAN+rVV10 (solid C) and 698 K in optB88-vdW (solid C), and only the favouring of that solid keeps this from counting. How much of it would form wasn't calculated. Any metal from the precursor by itself grows at this compound face's rates, though it would soon cover the face, so such growth may be false. The precursor's carbon has no sink in the model's main runs, so any that stays shuts the face, and limits the growth by assumption. A lack of deposition by the precursor alone, or a window's upper end, is therefore no sign that it's stable. In the other limit, if its carbon can also become graphite with no barrier, which may be too easy, the precursor alone first goes on depositing at 375 °C in rev-vdW-DF2. Only bare C atoms and chains become graphite, so any other fragments can jam the face, and delay that by over 100 K. "}, {"member": "SiH3CH3", "note": "None up to 923 K in rev-vdW-DF2, r²SCAN+rVV10 and RPBE. The cycles already deposit from 723 K in rev-vdW-DF2 (solid C), 723 K in r²SCAN+rVV10 (solid C) and 723 K in optB88-vdW (solid C), and only the favouring of that solid keeps this from counting. How much of it would form wasn't calculated. Any metal from the precursor by itself grows at this compound face's rates, though it would soon cover the face, so such growth may be false. The precursor's carbon has no sink in the model's main runs, so any that stays shuts the face, and limits the growth by assumption. A lack of deposition by the precursor alone, or a window's upper end, is therefore no sign that it's stable. In the other limit, if its carbon can also become graphite with no barrier, which may be too easy, the precursor alone first goes on depositing at 375 °C in rev-vdW-DF2. Only bare C atoms and chains become graphite, so any other fragments can jam the face, and delay that by over 100 K.", "optB88-vdW": 848.0}, {"member": "SiH3Cl", "note": "None up to 923 K in rev-vdW-DF2, r²SCAN+rVV10, optB88-vdW and RPBE. The cycles already deposit from 723 K in rev-vdW-DF2 (solid C), 723 K in r²SCAN+rVV10 (solid C) and 423 K in optB88-vdW (solid SiC), and only the favouring of that solid keeps this from counting. How much of it would form wasn't calculated. Any metal from the precursor by itself grows at this compound face's rates, though it would soon cover the face, so such growth may be false. The precursor's carbon has no sink in the model's main runs, so any that stays shuts the face, and limits the growth by assumption. A lack of deposition by the precursor alone, or a window's upper end, is therefore no sign that it's stable. In the other limit, if its carbon can also become graphite with no barrier, which may be too easy, the precursor alone first goes on depositing at 375 °C in rev-vdW-DF2. Only bare C atoms and chains become graphite, so any other fragments can jam the face, and delay that by over 100 K. "}, {"member": "SiH3N(CH3)2", "note": "None up to 923 K in rev-vdW-DF2, r²SCAN+rVV10, optB88-vdW and RPBE. The cycles already deposit from 723 K in rev-vdW-DF2 (solid C), 723 K in r²SCAN+rVV10 (solid C) and 723 K in optB88-vdW (solid C), and only the favouring of that solid keeps this from counting. How much of it would form wasn't calculated. Any metal from the precursor by itself grows at this compound face's rates, though it would soon cover the face, so such growth may be false. The precursor's carbon has no sink in the model's main runs, so any that stays shuts the face, and limits the growth by assumption. A lack of deposition by the precursor alone, or a window's upper end, is therefore no sign that it's stable. In the other limit, if its carbon can also become graphite with no barrier, which may be too easy, the precursor alone first goes on depositing at 375 °C in rev-vdW-DF2. Only bare C atoms and chains become graphite, so any other fragments can jam the face, and delay that by over 100 K."}, {"member": "SiH4", "note": "None up to 923 K in rev-vdW-DF2, r²SCAN+rVV10, optB88-vdW and RPBE. The cycles already deposit from 723 K in rev-vdW-DF2 (solid C), 723 K in r²SCAN+rVV10 (solid C) and 723 K in optB88-vdW (solid C), and only the favouring of that solid keeps this from counting. How much of it would form wasn't calculated. Any metal from the precursor by itself grows at this compound face's rates, though it would soon cover the face, so such growth may be false. The precursor's carbon has no sink in the model's main runs, so any that stays shuts the face, and limits the growth by assumption. A lack of deposition by the precursor alone, or a window's upper end, is therefore no sign that it's stable. In the other limit, if its carbon can also become graphite with no barrier, which may be too easy, the precursor alone first goes on depositing at 375 °C in rev-vdW-DF2. Only bare C atoms and chains become graphite, so any other fragments can jam the face, and delay that by over 100 K."}, {"member": "SiH4 and then H2", "note": "None up to 923 K in RPBE. With shared crowding, none. The cycles already deposit from 473 K in rev-vdW-DF2 (solid C), 473 K in r²SCAN+rVV10 (solid SiC) and 423 K in optB88-vdW (solid C), and only the favouring of that solid keeps this from counting. How much of it would form wasn't calculated. At 350 °C rev-vdW-DF2 favours solid C after CoCp(CO)2, by 0.94 eV an atom; and SiC after SiH4, by 0.89 eV an atom. The model keeps such atoms on top, for another dose to remove, so a real film may be less pure, or that solid. Any metal from the precursor by itself grows at this compound face's rates, though it would soon cover the face, so such growth may be false. The precursor's carbon has no sink in the model's main runs, so any that stays shuts the face, and limits the growth by assumption. A lack of deposition by the precursor alone, or a window's upper end, is therefore no sign that it's stable. In the other limit, if its carbon can also become graphite with no barrier, which may be too easy, the precursor alone first goes on depositing at 375 °C in rev-vdW-DF2. Only bare C atoms and chains become graphite, so any other fragments can jam the face, and delay that by over 100 K.", "rev-vdW-DF2": 573.0, "r²SCAN+rVV10": 573.0, "optB88-vdW": 598.0}, {"member": "SiHCl3 and then H2", "note": "None up to 923 K in rev-vdW-DF2, r²SCAN+rVV10, optB88-vdW and RPBE. Any metal from the precursor by itself grows at this compound face's rates, though it would soon cover the face, so such growth may be false. The precursor's carbon has no sink in the model's main runs, so any that stays shuts the face, and limits the growth by assumption. A lack of deposition by the precursor alone, or a window's upper end, is therefore no sign that it's stable. In the other limit, if its carbon can also become graphite with no barrier, which may be too easy, the precursor alone first goes on depositing at 375 °C in rev-vdW-DF2. Only bare C atoms and chains become graphite, so any other fragments can jam the face, and delay that by over 100 K. Near or below the simulated amounts of Cl*, DFT's layers rebuild the face or react, so their saturation is unsure, and a real face may go on reacting."}], "agreement": {"margin": 25.0, "all methods": {"on_each_member's_sign": {"agree": 2, "disagree": 0}, "on_each_pair's_order": {"agree": 1, "disagree": 0}}, "rev-vdW-DF2 against optB88-vdW": {"on_each_member's_sign": {"agree": 2, "disagree": 0}, "on_each_pair's_order": {"agree": 1, "disagree": 0}, "mean_difference": 12.5, "mean_absolute_difference_as_percent_of_the_mean_size": 5.6, "mean_absolute_difference_in_changes_between_members_as_percent_of_their_mean_size": 50.0}}}, {"quantity": "the width of the film's window of self-limited growth up to 400 °C, in K (25 for each temperature in it)", "methods_and_checks": ["Our own mean-field simulations of thermal ALD on one face of the film, every 25 °C from 50 to 650 °C, with rate constants from plane-wave DFT: rev-vdW-DF2's structures and vibrations, and each functional's single points. Doses are 10 Pa of the precursor for 2 s and 100 Pa of each co-reactant for 10 s. optB88-vdW is close kin to rev-vdW-DF2, and RPBE has no dispersion, which can give a molecule a false barrier to landing. The model has only the film's own surface and buries free carbon only where a quantity says so, so it can miss the decomposition that ends a real window. It assumes that by-products never return, so that an uphill cycle can run, that a dose of Si or B limits itself, and that just one layer of a compound film can react in a cycle, and mixes freely. It also assumes that H and a co-reactant's own species don't crowd the precursor's, though in DFT's layers they do. Many windows rest on that, so a note gives rev-vdW-DF2's value with shared crowding where it differs. Each cycle has its own list of steps, whose choice can change a carbon-bearing precursor's growth hundreds of times, and decide whether there is any. A full layer can jam, since a step's products need their whole size in it, which can give a false lack of growth. Growth can be very sensitive to those sizes: making one residue 7% smaller cut one cycle's a hundredfold, and giving fragments that differ only in H their own sizes, in place of one, moved some onsets by over 200 K, in several functionals alike. Growth counts as the film's where it's near its composition, the precursor doesn't go on depositing with its residues, and no one foreign solid stays favoured, with over one atom a nm² of its foreign elements on the face, through all the doses (in unlimited growth, the precursor's) of the last cycle, or of most of the last ones where they swing. One usually is after some dose, so a real film may be impure. Growth doesn't count as self-limited where a longer dose of the precursor, or of a co-reactant with Al or Zn, was found to raise the deposit steeply, to several layers. All four functionals put every checked deposition from a halide, a carbonyl or RuO4 too far uphill, by about half of its enthalpy's mean size, so a lack of growth, or etching, may be false even where they agree. This model missed our pass mark against published processes (70% of each outcome right, and temperatures within 50 K, better than guessing their median and 75% in order). So did an earlier version, whose cases guided its changes. It ran at its own doses, on flat faces, and is fitted to no case, but wasn't built blind to any. Growth counted, self-limited or not, at any temperature that the paper tried, unless one foreign solid stayed favoured. The figures are rev-vdW-DF2's. Its new cases are too few for a pass. Of 6 processes that grew the metal, it grew it in 3, but all of those are just old cases with one more dose. In 6 that grew an oxide or a nitride, it grew no metal, but nothing else either. For 7 precursors, its temperatures of decomposition were a mean 219 K from the published ones (42% of the absolute temperature; +162 K with its sign), or 120 K (23%; +40 K) if their carbon can become graphite, against 85 K for guessing their median. Many of the published ones are only upper bounds, and one is disputed. On the old cases, which are no test of the changes, it grew the metal in 19 of the 24 that did (RPBE in 4, and rev-vdW-DF2 in 2 if every adsorbate crowds every other), and wrongly in 3 of the 11 that didn't. It was off by 78 K (16%; +58 K) in 18 lowest reported temperatures of growth, against 47 K for guessing, and by 267 K (50%; +255 K) in 8 of decomposition, or 126 K (24%; +37 K) with graphite, against 86 K. Temperatures outside 50 to 650 °C count as those ends, and without graphite 9 of the 15 precursors didn't decompose below 650 °C. Most of the processes that grew the metal burn the ligands of Ru, Rh or Ir, and none confirms the model's growth from a chloride, or of a silicide or an aluminide. The model also missed our pass mark on published processes for Co, Cu, Ni, Pt, W and four nitrides, with no silicide or aluminide among them. They were listed beforehand, but the model was then changed after runs on closely related cycles, and a few weren't calculated. In rev-vdW-DF2 it grew the metal in 13 of 15 that did (7 if every adsorbate crowds every other, and 4 in RPBE), though two of those were only a Cu precursor's own decomposition. The count stayed at 13 until more of nitrogen's steps were added, which made it 14, but that came after these results had been seen, so the gain is no test. It grew the metal in just 2 of 12 more that had been set aside as poorer tests. It grew a conducting nitride in 2 of 10 that did, and only from 450 °C. Of 28 that gave an oxide, another nitride or nothing, it wrongly grew the conductor in 11 (4 with that crowding), and nothing in 14. With O₂ or O₃ as the only co-reactant, all 12 processes of Co, Cu, Ni and W really gave oxides, but it gave the metal in 7. It was off by a mean 122 K (23% of the absolute temperature; +89 K with its sign) in 11 lowest reported temperatures of growth, most of all on the nitrides, against 79 K for guessing their median. In 11 temperatures of decomposition, many only bounds and none on Cu or Ni, it was off by 264 K (51%; +264 K), or 135 K (26%; +84 K) with graphite, against 66 K. Those figures count as 650 °C the 2 that didn't grow below that, and the 7 that didn't decompose (1 with graphite)."], "members": [{"member": "Si2Cl6 and then H2", "note": "Any metal from the precursor by itself grows at this compound face's rates, though it would soon cover the face, so such growth may be false. The precursor's carbon has no sink in the model's main runs, so any that stays shuts the face, and limits the growth by assumption. A lack of deposition by the precursor alone, or a window's upper end, is therefore no sign that it's stable. In the other limit, if its carbon can also become graphite with no barrier, which may be too easy, the precursor alone first goes on depositing at 375 °C in rev-vdW-DF2. Only bare C atoms and chains become graphite, so any other fragments can jam the face, and delay that by over 100 K.", "rev-vdW-DF2": 0.0, "r²SCAN+rVV10": 0.0, "optB88-vdW": 0.0, "RPBE": 0.0}, {"member": "Si2H6", "note": "Any metal from the precursor by itself grows at this compound face's rates, though it would soon cover the face, so such growth may be false. The precursor's carbon has no sink in the model's main runs, so any that stays shuts the face, and limits the growth by assumption. A lack of deposition by the precursor alone, or a window's upper end, is therefore no sign that it's stable. In the other limit, if its carbon can also become graphite with no barrier, which may be too easy, the precursor alone first goes on depositing at 375 °C in rev-vdW-DF2. Only bare C atoms and chains become graphite, so any other fragments can jam the face, and delay that by over 100 K.", "rev-vdW-DF2": 0.0, "r²SCAN+rVV10": 0.0, "optB88-vdW": 0.0, "RPBE": 0.0}, {"member": "Si3H8", "note": "Any metal from the precursor by itself grows at this compound face's rates, though it would soon cover the face, so such growth may be false. The precursor's carbon has no sink in the model's main runs, so any that stays shuts the face, and limits the growth by assumption. A lack of deposition by the precursor alone, or a window's upper end, is therefore no sign that it's stable. In the other limit, if its carbon can also become graphite with no barrier, which may be too easy, the precursor alone first goes on depositing at 375 °C in rev-vdW-DF2. Only bare C atoms and chains become graphite, so any other fragments can jam the face, and delay that by over 100 K.", "rev-vdW-DF2": 0.0, "r²SCAN+rVV10": 0.0, "optB88-vdW": 0.0, "RPBE": 0.0}, {"member": "SiCl4 and then H2", "note": "Any metal from the precursor by itself grows at this compound face's rates, though it would soon cover the face, so such growth may be false. The precursor's carbon has no sink in the model's main runs, so any that stays shuts the face, and limits the growth by assumption. A lack of deposition by the precursor alone, or a window's upper end, is therefore no sign that it's stable. In the other limit, if its carbon can also become graphite with no barrier, which may be too easy, the precursor alone first goes on depositing at 375 °C in rev-vdW-DF2. Only bare C atoms and chains become graphite, so any other fragments can jam the face, and delay that by over 100 K.", "rev-vdW-DF2": 0.0, "r²SCAN+rVV10": 0.0, "optB88-vdW": 0.0, "RPBE": 0.0}, {"member": "SiH2Cl2", "note": "Any metal from the precursor by itself grows at this compound face's rates, though it would soon cover the face, so such growth may be false. The precursor's carbon has no sink in the model's main runs, so any that stays shuts the face, and limits the growth by assumption. A lack of deposition by the precursor alone, or a window's upper end, is therefore no sign that it's stable. In the other limit, if its carbon can also become graphite with no barrier, which may be too easy, the precursor alone first goes on depositing at 375 °C in rev-vdW-DF2. Only bare C atoms and chains become graphite, so any other fragments can jam the face, and delay that by over 100 K. ", "rev-vdW-DF2": 0.0, "r²SCAN+rVV10": 0.0, "optB88-vdW": 0.0, "RPBE": 0.0}, {"member": "SiH2I2", "note": "Any metal from the precursor by itself grows at this compound face's rates, though it would soon cover the face, so such growth may be false. The precursor's carbon has no sink in the model's main runs, so any that stays shuts the face, and limits the growth by assumption. A lack of deposition by the precursor alone, or a window's upper end, is therefore no sign that it's stable. In the other limit, if its carbon can also become graphite with no barrier, which may be too easy, the precursor alone first goes on depositing at 375 °C in rev-vdW-DF2. Only bare C atoms and chains become graphite, so any other fragments can jam the face, and delay that by over 100 K. ", "rev-vdW-DF2": 0.0, "r²SCAN+rVV10": 0.0, "optB88-vdW": 0.0, "RPBE": 0.0}, {"member": "SiH3CH3", "note": "Any metal from the precursor by itself grows at this compound face's rates, though it would soon cover the face, so such growth may be false. The precursor's carbon has no sink in the model's main runs, so any that stays shuts the face, and limits the growth by assumption. A lack of deposition by the precursor alone, or a window's upper end, is therefore no sign that it's stable. In the other limit, if its carbon can also become graphite with no barrier, which may be too easy, the precursor alone first goes on depositing at 375 °C in rev-vdW-DF2. Only bare C atoms and chains become graphite, so any other fragments can jam the face, and delay that by over 100 K.", "rev-vdW-DF2": 0.0, "r²SCAN+rVV10": 0.0, "optB88-vdW": 0.0, "RPBE": 0.0}, {"member": "SiH3Cl", "note": "Any metal from the precursor by itself grows at this compound face's rates, though it would soon cover the face, so such growth may be false. The precursor's carbon has no sink in the model's main runs, so any that stays shuts the face, and limits the growth by assumption. A lack of deposition by the precursor alone, or a window's upper end, is therefore no sign that it's stable. In the other limit, if its carbon can also become graphite with no barrier, which may be too easy, the precursor alone first goes on depositing at 375 °C in rev-vdW-DF2. Only bare C atoms and chains become graphite, so any other fragments can jam the face, and delay that by over 100 K. ", "rev-vdW-DF2": 0.0, "r²SCAN+rVV10": 0.0, "optB88-vdW": 0.0, "RPBE": 0.0}, {"member": "SiH3N(CH3)2", "note": "Any metal from the precursor by itself grows at this compound face's rates, though it would soon cover the face, so such growth may be false. The precursor's carbon has no sink in the model's main runs, so any that stays shuts the face, and limits the growth by assumption. A lack of deposition by the precursor alone, or a window's upper end, is therefore no sign that it's stable. In the other limit, if its carbon can also become graphite with no barrier, which may be too easy, the precursor alone first goes on depositing at 375 °C in rev-vdW-DF2. Only bare C atoms and chains become graphite, so any other fragments can jam the face, and delay that by over 100 K.", "rev-vdW-DF2": 0.0, "r²SCAN+rVV10": 0.0, "optB88-vdW": 0.0, "RPBE": 0.0}, {"member": "SiH4", "note": "Any metal from the precursor by itself grows at this compound face's rates, though it would soon cover the face, so such growth may be false. The precursor's carbon has no sink in the model's main runs, so any that stays shuts the face, and limits the growth by assumption. A lack of deposition by the precursor alone, or a window's upper end, is therefore no sign that it's stable. In the other limit, if its carbon can also become graphite with no barrier, which may be too easy, the precursor alone first goes on depositing at 375 °C in rev-vdW-DF2. Only bare C atoms and chains become graphite, so any other fragments can jam the face, and delay that by over 100 K.", "rev-vdW-DF2": 0.0, "r²SCAN+rVV10": 0.0, "optB88-vdW": 0.0, "RPBE": 0.0}, {"member": "SiH4 and then H2", "note": "With shared crowding, 0 K. The precursor's own deposition leaves 100 K of rev-vdW-DF2's window if its carbon can also become graphite with no barrier. At 350 °C rev-vdW-DF2 favours solid C after CoCp(CO)2, by 0.94 eV an atom; and SiC after SiH4, by 0.89 eV an atom. The model keeps such atoms on top, for another dose to remove, so a real film may be less pure, or that solid. Any metal from the precursor by itself grows at this compound face's rates, though it would soon cover the face, so such growth may be false. The precursor's carbon has no sink in the model's main runs, so any that stays shuts the face, and limits the growth by assumption. A lack of deposition by the precursor alone, or a window's upper end, is therefore no sign that it's stable. In the other limit, if its carbon can also become graphite with no barrier, which may be too easy, the precursor alone first goes on depositing at 375 °C in rev-vdW-DF2. Only bare C atoms and chains become graphite, so any other fragments can jam the face, and delay that by over 100 K.", "rev-vdW-DF2": 125.0, "r²SCAN+rVV10": 125.0, "optB88-vdW": 100.0, "RPBE": 0.0}, {"member": "SiHCl3 and then H2", "note": "Any metal from the precursor by itself grows at this compound face's rates, though it would soon cover the face, so such growth may be false. The precursor's carbon has no sink in the model's main runs, so any that stays shuts the face, and limits the growth by assumption. A lack of deposition by the precursor alone, or a window's upper end, is therefore no sign that it's stable. In the other limit, if its carbon can also become graphite with no barrier, which may be too easy, the precursor alone first goes on depositing at 375 °C in rev-vdW-DF2. Only bare C atoms and chains become graphite, so any other fragments can jam the face, and delay that by over 100 K. Near or below the simulated amounts of Cl*, DFT's layers rebuild the face or react, so their saturation is unsure, and a real face may go on reacting.", "rev-vdW-DF2": 0.0, "r²SCAN+rVV10": 0.0, "optB88-vdW": 0.0, "RPBE": 0.0}], "agreement": {"margin": 25.0, "all methods but RPBE": {"on_each_member's_sign": {"agree": 1, "disagree": 0, "too_close_to_tell": 11}, "on_each_pair's_order": {"agree": 11, "disagree": 0, "too_close_to_tell": 55}}, "all methods": {"on_each_member's_sign": {"agree": 0, "disagree": 0, "too_close_to_tell": 12}, "on_each_pair's_order": {"agree": 0, "disagree": 0, "too_close_to_tell": 66}}, "r²SCAN+rVV10 against rev-vdW-DF2": {"on_each_member's_sign": {"agree": 1, "disagree": 0, "too_close_to_tell": 11}, "on_each_pair's_order": {"agree": 11, "disagree": 0, "too_close_to_tell": 55}, "mean_difference": 0.0, "mean_absolute_difference_as_percent_of_the_mean_size": null, "mean_absolute_difference_in_changes_between_members_as_percent_of_their_mean_size": null}, "optB88-vdW against rev-vdW-DF2": {"on_each_member's_sign": {"agree": 1, "disagree": 0, "too_close_to_tell": 11}, "on_each_pair's_order": {"agree": 11, "disagree": 0, "too_close_to_tell": 55}, "mean_difference": -2.08, "mean_absolute_difference_as_percent_of_the_mean_size": null, "mean_absolute_difference_in_changes_between_members_as_percent_of_their_mean_size": null}, "RPBE against rev-vdW-DF2": {"on_each_member's_sign": {"agree": 0, "disagree": 0, "too_close_to_tell": 12}, "on_each_pair's_order": {"agree": 0, "disagree": 0, "too_close_to_tell": 66}, "mean_difference": -10.4, "mean_absolute_difference_as_percent_of_the_mean_size": null, "mean_absolute_difference_in_changes_between_members_as_percent_of_their_mean_size": null}}}]}